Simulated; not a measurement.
{"title": "Ordered monolayers of R–Si(OH)₃ (R = phenyl) on α-quartz SiO₂(10-10) with 7.6 vicinal silanols per nm²", "method": "Plane-wave PAW DFT in VASP 6.6.1, at 0 K with no vibrations. rev-vdW-DF2 relaxed the structures, and r²SCAN+rVV10, optB88-vdW and BEEF-vdW are single points on those. The three vdW-DFs use VASP's recommended PAW datasets at 500 eV, and r²SCAN+rVV10 harder ones at 600 eV. The single points have real-space projectors, a dipole correction and on a metal a finer mesh of k-points than the relaxations. Smearing is Gaussian, of 0.15 eV on a metal and otherwise 0.03, and energies are extrapolated to none. At each density, rigid molecules with extended chains were packed from random starts, the learned potential PET-MAD-S with D3 relaxed and varied the best of those, and DFT relaxed the lowest few. The free molecule is the lowest of up to four conformers, with its chain extended.", "known_errors": "This kind of calculation missed our marks against measured monolayers, each of which was compared at its measured density, or else at the one with the lowest energy per molecule. For 33 layers the change of work function was off by 0.5 to 0.6 eV (69 to 87%, by the functional), mostly too negative, which is about as poor as guessing one value. Only 8 of those were measured from a clean face, and there rev-vdW-DF2 was off by 0.4 eV (56%). The tilts of 22 were off by 23° (109%), mostly too large. The thicknesses of 13 were off by 18%, and the densities of 18 by 19%, both mostly too small. The energies are unchecked. A second, harder search of 55 random layers found a packing over 0.1 eV lower for 3 of them, by up to 0.3 eV (16%). It moved their changes of work function, which depend strongly on the packing, by about 0.14 eV (12%) on average, and by up to 1.6 eV. Finer k-points moved 16 layers' energies by at most 0.02 eV (0.3% on average). The layer is a perfect crystal with at most three molecules in its cell, on a flat face. So small a cell can space the heads unevenly, which overstates a layer's crowding. A real layer has disordered chains, domains and pinholes, and may rebuild the face, as thiolates do on Cu, Ag and Au by binding adatoms. The search started from the stated form of the head, with acidic protons free to move, so another form may be lower. No barrier to forming the layer, or to its falling apart, was calculated. The energies leave out the entropy that a gas loses on binding, and any solvent, so they don't by themselves say which density forms. Its silanols aren't condensed with each other, as a real silane layer's partly are.", "face": {"name": "α-quartz SiO₂(10-10) with 7.6 vicinal silanols per nm²", "made": "The slab was cut from the bulk crystal, with six planes of Si. Its lowest layers are held at the bulk's places, and their cut bonds are capped with OH. Its top was annealed with the learned potential PET-MAD-S 1.6, and r²SCAN+rVV10 then chose among several forms. It keeps the lattice constants of r²SCAN+rVV10, and was relaxed again in each layer's own cell."}, "molecule": {"formula": "C₆H₈O₃Si", "smiles": "O[Si](O)(O)c1ccccc1", "R": "phenyl"}, "equation": "O–H* + R–Si(OH)₃ → O–Si(OH)₂R* + H₂O", "notation": "* marks what is on the face, and a negative energy is downhill from the clean face and the gas. A tilt is from the face's normal, and the thickness runs from the clean face's highest atom to each molecule's highest, both other than H, and is averaged over the cell's molecules. The change of work function is that of the vacuum level over the face, against that under the slab. It leaves out band bending.", "layers": [{"molecules_per_nm²": 3.82, "area_per_molecule_Å²": 26.2, "molecules_in_the_cell": 2, "k_points": "2×3", "energy_of_the_equation_per_molecule_eV": {"rev-vdW-DF2": -0.67, "r²SCAN+rVV10": -0.78, "optB88-vdW": -0.93, "BEEF-vdW": -0.38}, "energy_per_area_in_rev-vdW-DF2_eV_per_nm²": -2.6, "change_of_work_function_eV": {"rev-vdW-DF2": -0.69, "r²SCAN+rVV10": -0.69, "optB88-vdW": -0.7, "BEEF-vdW": -0.7}, "tilt_of_each_tail_degrees": [24, 24], "thickness_Å": 5.6, "each_molecule's_bonds_to_the_face_Å": ["Si–O 1.68", "Si–O 1.68"], "packings_relaxed_with_the_potential": 78, "DFT's_other_packings_above_it_eV_per_molecule": [0.07, 0.07]}], "structure_of_one_layer": {"molecules_per_nm²": 3.82, "cell_Å": [[8.522, -4.706, 0.0], [2.599, 4.706, 0.0], [0.0, 0.0, 36.0]], "atoms_Å": ["Si 2.84 0.48 2.17 held", "O 4.24 1.07 2.73 held", "O 1.74 0.40 3.33 held", "O 2.33 3.49 3.90 held", "Si 5.00 1.33 4.12 held", "Si 5.40 -2.98 4.43 held", "O 4.76 2.85 4.66", "O 4.47 0.29 5.26", "O 0.90 0.14 5.83", "Si 9.28 -3.05 6.43", "O 2.23 2.10 6.96", "O 8.22 -3.04 7.67", "O 4.67 2.17 7.94", "Si 3.10 2.45 8.28", "Si 10.27 0.45 8.60", "O 2.92 4.03 8.65", "O 2.27 1.44 1.00 held", "H 1.33 1.63 1.06 held", "O 7.56 -3.34 1.61 held", "H 9.51 0.82 1.15 held", "O 2.72 1.59 9.63", "H 2.03 2.02 10.21", "O 7.32 -3.80 10.14", "Si 7.10 -1.88 2.17 held", "O 8.50 -1.28 2.73 held", "O 6.00 -1.95 3.33 held", "O 6.59 1.14 3.90 held", "Si 9.27 -1.02 4.12 held", "Si 1.14 -0.63 4.43 held", "O 9.03 0.49 4.66", "O 8.74 -2.07 5.26", "O 5.16 -2.21 5.83", "Si 5.02 -0.70 6.43", "O 6.49 -0.25 6.96", "O 3.95 -0.68 7.67", "O 8.93 -0.18 7.93", "Si 7.36 0.09 8.28", "Si 6.01 2.80 8.61", "O 7.19 1.68 8.65", "O 6.53 -0.91 1.00 held", "H 5.59 -0.73 1.06 held", "O 3.29 -0.99 1.61 held", "H 5.25 3.17 1.15 held", "O 6.99 -0.76 9.63", "H 6.29 -0.33 10.21", "O 3.07 -1.45 10.14", "Si 8.37 -3.58 11.43", "O 9.13 -2.13 11.05", "O 9.47 -4.77 11.47", "C 7.59 -3.55 13.10", "C 7.42 -4.76 13.80", "C 6.86 -4.77 15.08", "C 6.46 -3.58 15.67", "C 6.63 -2.37 14.99", "C 7.19 -2.36 13.72", "H 8.53 -1.49 10.61", "H 9.94 -5.09 10.67", "H 7.74 -5.70 13.34", "H 6.73 -5.72 15.60", "H 6.01 -3.59 16.67", "H 6.31 -1.43 15.46", "H 7.33 -1.40 13.21", "Si 4.11 -1.22 11.43", "O 4.87 0.23 11.06", "O 5.22 -2.41 11.47", "C 3.33 -1.20 13.10", "C 3.17 -2.42 13.79", "C 2.59 -2.45 15.06", "C 2.16 -1.26 15.66", "C 2.33 -0.04 14.99", "C 2.91 -0.01 13.73", "H 4.26 0.87 10.61", "H 5.67 -2.74 10.67", "H 3.50 -3.35 13.33", "H 2.46 -3.40 15.58", "H 1.70 -1.28 16.65", "H 2.00 0.89 15.46", "H 3.05 0.95 13.22"]}, "run_times": ["rev-vdW-DF2 relaxation of a molecule in VASP, with the learned potential PET-MAD-S choosing the steps, 2 runs (18 atoms): 277 to 341 s each on 32 vCPUs (AMD EPYC).", "single points of a molecule in VASP, in rev-vdW-DF2, optB88-vdW, BEEF-vdW (18 atoms): 422 s on 32 vCPUs (AMD EPYC).", "single points of a molecule in VASP, in r²SCAN+rVV10 (18 atoms): 349 s on 32 vCPUs (Intel Xeon).", "rev-vdW-DF2 relaxation of a molecule in VASP, with the learned potential PET-MAD-S choosing the steps (3 atoms): 206 s on 8 vCPUs (AMD EPYC).", "single points of a molecule in VASP, in rev-vdW-DF2, optB88-vdW, BEEF-vdW (3 atoms): 410 s on 8 vCPUs (AMD EPYC).", "single points of a molecule in VASP, in r²SCAN+rVV10 (3 atoms): 295 s on 8 vCPUs (AMD EPYC).", "search over packings with the learned potential PET-MAD-S and D3 (78 atoms): 510 s on 32 vCPUs (AMD EPYC).", "rev-vdW-DF2 relaxation in VASP, with the learned potential PET-MAD-S choosing the steps, 3 runs (78 atoms): 242 to 562 s each on 32 vCPUs (AMD EPYC).", "rev-vdW-DF2 relaxation in VASP, with the learned potential PET-MAD-S choosing the steps, 4 runs (48 atoms): 473 to 696 s each on 16 vCPUs (AMD EPYC, Intel Xeon).", "single points in VASP, in rev-vdW-DF2, optB88-vdW, BEEF-vdW (78 atoms): 268 s on 32 vCPUs (AMD EPYC).", "single points in VASP, in r²SCAN+rVV10, 2 runs (48 to 78 atoms): 305 to 409 s each on 32 vCPUs (AMD EPYC).", "single points in VASP, in rev-vdW-DF2, with spin (78 atoms): 371 s on 32 vCPUs (AMD EPYC).", "single points in VASP, in rev-vdW-DF2, optB88-vdW, BEEF-vdW (48 atoms): 406 s on 16 vCPUs (AMD EPYC)."]}